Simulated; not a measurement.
{"formula": "Y3AsO7", "space_group": "Cmcm", "property": "lattice thermal conductivity", "of": {"temperature_K": 300}, "method": {"name": "harmonic phonons by finite displacements in r²SCAN", "program": "Our DFT code for the forces and phonopy 4.13 for the interpolation, with our own scripts for the force constants and sums", "known_error": "In our tests of r²SCAN, 11 of 136 crystals with a measured structure had an imaginary mode, and in 7 crystals whose lowest mode was at 20i to 73i cm⁻¹, VASP's lay within 9 cm⁻¹ of it."}, "notes": ["The remaining notes are on the crystal's structure and ground state.", "The gap in r²SCAN is typically 20 to 30% too narrow, by our tests."], "caution": "Some of these results are doubtful; see the notes after them.", "structure": {"cell": {"a": 7.271, "b": 10.278, "c": 7.287}, "sites": [["Y", "4a", 0, 0, 0], ["Y", "8g", 0.2334, 0.2683, 0.25], ["As", "4b", 0, 0.5, 0], ["O", "4c", 0, 0.1363, 0.25], ["O", "4c", 0, 0.4428, 0.25], ["O", "4c", 0, 0.8704, 0.25], ["O", "16h", 0.183, 0.3795, 0.5289]], "relaxed_in": "r²SCAN", "starting_structure": "a guess, made by putting other elements into another crystal's structure, and relaxing or resizing it with learned potentials"}, "values": {"conductivity_W_per_m_K": null}, "ground_state": {"method": "r²SCAN", "program": "our DFT code", "energy_above_hull_meV_per_atom": 33, "magnetic_order": "none"}, "notes_on_the_results": {"notes": ["No conductivity was calculated, since the Boltzmann equation needs every phonon to be real.", "There are imaginary modes at 3 of the 6 wavevectors that were calculated. The lowest calculated mode is 31i cm⁻¹ at Γ. It has 84% of its kinetic energy on Y and 12% on O, and moves the atoms mostly along a. Y moves furthest. So the crystal would distort at 0 K, unless zero-point motion prevents it. Heat can make such a structure stable, which harmonic phonons can't show."]}, "run_times": {"this_property": ["Our DFT code, r²SCAN single point (22 atoms, 4×4×4 k-mesh): 19 s on 4 vCPUs (AMD EPYC).", "Our DFT code, r²SCAN single point, 92 runs: from 8 s (22 atoms, 4×4×4 k-mesh) to 32 s (44 atoms, 32 k-points) on 16 vCPUs (AMD EPYC), summing to 27 min.", "Our DFT code, r²SCAN DFPT permittivity and Born charges with their ground state (22 atoms, 48 k-points, further k-points of its own for the field's response): 15 s on 16 vCPUs (AMD EPYC).", "phonopy, phonon spectrum and thermal properties from given force constants (22 atoms): 5 s on 4 vCPUs (AMD EPYC).", "phonopy, phonon density of states from given force constants (22 atoms): 3 s on 4 vCPUs (AMD EPYC).", "Together these used 7.4 vCPU-hours."]}}